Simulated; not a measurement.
{"material": "Immm Ti₃B₄(001) on I23 Bi₁₂SiO₂₀(100)", "family": "metals on semiconductors and insulators", "design": {"substrate": "Bi12SiO20", "film": "Ti3B4", "fit": 1}, "method": "One abrupt interface between two stoichiometric slabs in vacuum, at 0 K, with the film strained to the substrate. Indices are on the axes of each space group's standard setting. Each crystal was relaxed beforehand in r²SCAN+rVV10 in VASP. The learned potential PET-MAD ranked its faces and endings, and with D3 chose the arrangement, and but for magnetic metals and some other magnets set the film's thinning and inner displacements and each slab's far face, which DFT holds as they are. r²SCAN+rVV10 in our DFT code (PAW, 480 eV, dipole correction) relaxed up to 6 Å on each side of the interface, and the same atoms of each slab alone, for up to three pairs of endings. The values are those of the pair with the highest work of separation less the cost of its two cuts, which is the potential's less what the bare slabs gain in DFT. Band edges are those of the unstrained bulk crystals in HSE06, plus any spin–orbit shift, lined up by the atoms' potentials in each slab's middle, and followed to the interface along any field there. The spin–orbit shifts of Bi₁₂SiO₂₀ are HSE06's own, on that build. They're how far the whole zone's edges move, against the mean potential, when the coupling is turned on.", "check_against_measurements": {"summary": "The barriers were compared with published measurements on 249 pairs, whatever face was measured and with a pair's two barriers related by its measured gap, and were 0.45 eV off for electrons and 0.53 for holes (root mean square), with the largest misses on wide gaps. Their differences between two substrates under one metal beat predicting none, though for electrons only narrowly without the gaps of over 5 eV, but those between two metals on one substrate didn't: they were 0.44 eV off against 0.38, though 70% of those measured at 0.2 eV or more had the right sign. The works were compared with those of 62 pairs, mostly from liquid drops on ceramics or glass and then raised by 28% (the median by which the solid metals' calculated surface energies exceed their liquids' measured surface tensions), and were 0.76 J/m² too high on average, most of all on nitrides, SiC and diamond, and their differences were worse than predicting none (1.04 against 0.54 J/m²). The dipole is unchecked. Where two metals' barriers were calculated to differ by 0.65 eV or more, the measured difference was typically a third of that, so a ranking of metals is the calculation's, and may not hold in real contacts. The 25 electron barriers that were calculated at 0.6 eV or less, with 1.5 eV or more for holes, were 0.5 eV too low on average. About a fifth of the library was added after this comparison: most of its magnets, ordered alloys and semimetals, every crystal of over 24 atoms, and those with Pr, Nd or a noble gas. Eleven electron barriers with those metals, seven of them Cr's, were then 0.77 eV off, or 0.43 without Cr on BN, which was 2.2 eV too low. Three more were stopped unfinished.", "properties": {"electron barrier": {"bar": "missed, with an error in a change of substrate of 0.63 eV, against a bar of 0.40 and 1.31 for predicting no change", "least_change_taken_as_resolved": "0.65 eV"}, "hole barrier": {"bar": "missed, with an error in a change of substrate of 0.80 eV, against a bar of 0.40 and 1.71 for predicting no change", "least_change_taken_as_resolved": "0.8 eV"}}, "failed": {"a barrier's change between two metals on one substrate": "an error of 0.44 eV, against a bar of 0.40 and 0.38 for predicting no change", "work of separation": "an error in a change of 1.04 J/m², against a bar of 0.45 and 0.54 for predicting no change"}}, "known_limit": "Against measurements of liquid metals on crystals with a gap, this method's works of separation did worse than predicting no change. They are those of ideal, clean faces, and can be many times the measured ones, above all on diamond, SiC and nitrides.", "warnings": ["Only those faces of Bi₁₂SiO₂₀ that have small cells were tried, so it may have one of lower energy.", "Nothing tests how far the two crystals would react in time, or whether this interface could be grown. Other faces, endings or oxygen contents can give very different values."], "caution": "Some of these results are doubtful; see the notes after them.", "substrate": {"formula": "Bi12SiO20", "space_group": "I23", "lattice_lengths_A": [10.07, 10.07, 10.07], "face": "(100)", "cells_in_the_ending": 1, "outer_planes_before_relaxing": "O₂, Bi₄SiO₄ at 1.0 Å, O₂ at 1.9 Å, O₂ at 2.3 Å", "on_the_relaxed_bare_face": "each element's outermost atom lies at a depth of 0.0 Å for O, 0.7 Å for Bi and 0.8 Å for Si", "hse06_gap_eV": 3.2, "r2scan_rvv10_gap_without_spin_orbit_coupling_eV": 2.82, "spin_orbit_coupling_included": true, "bare_ionisation_energy_eV": 6.61, "bare_electron_affinity_eV": 3.41}, "film": {"formula": "Ti3B4", "space_group": "Immm", "lattice_lengths_A": [3.033, 3.254, 13.715], "face": "(001)", "cells_in_the_ending": 1, "outer_planes_before_relaxing": "Ti, B at 0.7 Å, B at 1.7 Å, Ti at 2.5 Å", "on_the_relaxed_bare_face": "each element's outermost atom lies at a depth of 0.0 Å for Ti and 0.7 Å for B", "note": "The lattice lengths are the unstrained crystal's, and the bare levels the strained film's.", "bare_work_function_eV": 3.79}, "fit": "10 cells of Ti₃B₄(001) on 1 of Bi₁₂SiO₂₀(100), with [3-10] along [001], in 101.4 Å² and 272 atoms; the film is strained by +5.0% and −2.1% in the plane and +0.3% along its normal", "values": {"electron_barrier_eV": 0.01, "hole_barrier_eV": 3.19, "work_of_separation_J_per_m2": 2.95, "shortest_distance_across_A": 1.89, "interface_dipole_eV": 0.37}, "standard_errors": {}, "definitions": {"electron_barrier_eV": "The substrate's conduction edge less the Fermi level.", "hole_barrier_eV": "The Fermi level less the substrate's valence edge.", "work_of_separation_J_per_m2": "The energy to part the interface into two relaxed slabs, with the film still strained.", "shortest_distance_across_A": "The shortest distance between an atom of the substrate and one of the film.", "interface_dipole_eV": "How far joining raises the film's levels against the substrate's, from where a common vacuum level puts them."}, "search": ["the learned potential PET-MAD, with D3's dispersion, relaxed 64 placings of 2 pairs of endings, and has a work of separation of 3.34 J/m² for this one", "Bi₁₂SiO₂₀ ends, before relaxing and in one cell of its face, in O₂, Bi₄SiO₄ at 1.0 Å, O₂ at 1.9 Å, O₂ at 2.3 Å", "Ti₃B₄ ends, before relaxing and in one cell of its face, in Ti, B at 0.7 Å, B at 1.7 Å, Ti at 2.5 Å"], "other_endings": ["in the same DFT with Bi₁₂SiO₂₀ ending in O₂, Bi₄O₂ at 0.5 Å, O₄ at 1.2 Å, Bi₄O₂ at 1.8 Å, which ranks 0.14 J/m² behind: electron barrier 0.91 eV, hole barrier 2.29 eV, dipole −0.04 eV and work of separation 2.82 J/m², with a bare ionisation energy of 6.13 eV for Bi₁₂SiO₂₀ and Ti–O nearest across (its joined cell's furthest atom, of O, moved 2.86 Å; less sure, for a rearranged joined cell and the start of a reaction or of mixing)"], "bonding": "shortest distance across 1.89 Å (Ti–O, the film's atom first); contacts within 1.17 times their covalent radii and 0.7 Å of both atoms' shortest: Ti–O 12.8 per nm² at 1.89–2.25 Å, B–Bi 2.0 per nm² at 2.50–2.52 Å, Ti–Si 1.0 per nm² at 2.86 Å, Ti–Bi 3.9 per nm² at 2.90–3.53 Å", "structure": {"cell_A": [[10.07, 0.0, 0.0], [0.0, 10.07, 0.0], [0.0, 0.0, 48.0]], "symbols": "O O Bi Bi Bi Bi O O O O O O O O Bi Bi Bi Bi O O O O Bi Bi O O Si O O Bi Bi O O O O Bi Bi Bi Bi O O O O O O O O Bi Bi Bi Bi O O O O Bi Bi O O Si O O Bi Bi O O O O Bi Bi Bi Bi O O O O O O O O Bi Bi Bi Bi O O O O Bi Bi O O Si O O Bi Bi O O O O Bi Bi Bi Bi O O O O O O O O Bi Bi Bi Bi O O O O Bi Bi O O Si O O Bi Bi O O Ti B B Ti B B Ti Ti B B Ti B B Ti Ti B B Ti B B Ti Ti B B Ti B B Ti Ti B B Ti B B Ti Ti B B Ti B B Ti Ti B B Ti B B Ti Ti B B Ti B B Ti Ti B B Ti B B Ti Ti B B Ti B B Ti Ti B B Ti B B Ti Ti B B Ti B B Ti Ti B B Ti B B Ti Ti B B Ti B B Ti Ti B B Ti B B Ti Ti B B Ti B B Ti Ti B B Ti B B Ti Ti B B Ti B B Ti Ti B B Ti B B Ti Ti B B Ti B B Ti", "substrate_atoms": 132, "positions_from_the_learned_potential_A": [[6.63, 5.03, 7.46], [3.43, 5.04, 7.47], [6.82, 9.82, 7.96], [3.25, 0.26, 7.96], [4.97, 6.69, 7.91], [5.09, 3.38, 7.91], [7.86, 7.98, 8.27], [2.21, 2.1, 8.28], [9.87, 3.73, 8.41], [0.2, 6.36, 8.39], [4.95, 1.27, 8.63], [5.12, 8.81, 8.62], [3.08, 7.05, 9.1], [6.98, 3.03, 9.1], [9.78, 8.18, 9.21], [0.28, 1.9, 9.22], [1.93, 5.15, 8.97], [8.12, 4.93, 8.97], [2.47, 9.9, 9.83], [7.6, 0.17, 9.83], [5.77, 6.12, 9.93], [4.3, 3.95, 9.94], [3.26, 8.15, 10.94], [6.81, 1.93, 10.93], [1.31, 2.55, 10.98], [8.75, 7.52, 10.97], [5.03, 5.04, 10.95], [8.76, 2.58, 11.23], [1.31, 7.5, 11.23], [6.82, 8.32, 11.24], [3.25, 1.75, 11.24], [6.08, 4.23, 11.9], [3.99, 5.86, 11.89], [2.44, 0.16, 12.46], [7.63, 9.91, 12.46], [1.83, 4.89, 12.84], [8.24, 5.18, 12.84], [9.92, 1.76, 12.91], [0.15, 8.31, 12.91], [3.05, 3.05, 13.07], [7.02, 7.02, 13.07], [4.9, 8.73, 13.56], [5.17, 1.34, 13.56], [9.94, 6.38, 13.64], [0.13, 3.69, 13.64], [8.08, 1.99, 14.13], [1.99, 8.08, 14.13], [4.89, 3.28, 14.29], [5.18, 6.79, 14.29], [6.86, 0.15, 14.36], [3.21, 9.92, 14.36], [7.51, 4.9, 14.78], [2.56, 5.17, 14.78], [0.95, 0.95, 15.16], [9.12, 9.12, 15.16], [8.31, 3.21, 15.97], [1.76, 6.86, 15.97], [6.38, 7.59, 15.98], [3.69, 2.48, 15.98], [0.0, 0.0, 16.12], [3.69, 7.59, 16.25], [6.38, 2.48, 16.25], [1.76, 3.21, 16.26], [8.31, 6.86, 16.26], [0.95, 9.12, 17.07], [9.12, 0.95, 17.07], [7.51, 5.17, 17.46], [2.56, 4.9, 17.46], [6.86, 9.92, 17.87], [3.21, 0.15, 17.87], [4.89, 6.79, 17.94], [5.18, 3.28, 17.94], [8.08, 8.08, 18.1], [1.99, 1.99, 18.1], [9.94, 3.69, 18.59], [0.13, 6.38, 18.59], [4.9, 1.34, 18.68], [5.17, 8.73, 18.68], [3.05, 7.02, 19.16], [7.02, 3.05, 19.16], [9.92, 8.31, 19.32], [0.15, 1.76, 19.32], [1.83, 5.18, 19.39], [8.24, 4.89, 19.39], [2.48, 9.94, 19.81], [7.59, 0.13, 19.81], [5.99, 5.99, 20.2], [4.08, 4.08, 20.2], [3.28, 8.24, 21.01], [6.79, 1.83, 21.01], [1.34, 2.56, 21.02], [8.73, 7.51, 21.02], [5.04, 5.04, 21.15], [8.73, 2.56, 21.28], [1.34, 7.51, 21.28], [6.79, 8.24, 21.3], [3.28, 1.83, 21.3], [6.03, 4.11, 22.06], [4.14, 5.97, 22.2], [2.61, 0.16, 22.56], [7.53, 9.89, 22.55], [1.82, 4.73, 22.92], [8.03, 5.14, 22.83], [9.8, 1.68, 22.94], [0.08, 8.3, 22.84], [3.17, 3.02, 23.32], [6.84, 6.93, 23.12], [4.72, 8.54, 23.9], [5.15, 1.19, 24.15], [9.87, 6.38, 23.66], [0.14, 3.58, 23.77], [8.01, 1.91, 24.23], [1.84, 8.21, 24.21], [4.65, 3.0, 25.02], [4.96, 6.5, 24.22], [6.99, 0.01, 24.58], [3.19, 9.85, 24.55], [7.22, 4.55, 24.66], [2.67, 5.6, 24.64], [0.29, 1.39, 26.79], [9.48, 9.77, 24.84], [8.69, 3.41, 25.8], [1.11, 6.84, 25.74], [5.27, 8.81, 27.27], [4.44, 1.72, 27.16], [9.66, 10.05, 26.4], [2.65, 7.59, 27.22], [7.18, 2.6, 27.2], [1.93, 4.08, 26.94], [7.76, 6.28, 26.91], [0.39, 8.81, 27.11], [8.2, 9.92, 27.14], [4.82, 5.16, 40.54], [3.82, 3.15, 39.86], [1.3, 5.67, 38.93], [3.31, 4.66, 38.06], [1.3, 5.67, 37.17], [2.81, 6.17, 36.25], [1.8, 4.16, 35.51], [3.82, 3.15, 33.75], [4.83, 5.16, 32.98], [3.32, 4.65, 32.06], [4.33, 6.67, 31.2], [3.34, 4.64, 30.27], [1.83, 4.13, 29.47], [2.81, 6.3, 28.6], [5.83, 2.14, 40.54], [4.82, 0.13, 39.86], [2.31, 2.65, 38.93], [4.32, 1.64, 38.06], [2.31, 2.65, 37.17], [3.82, 3.15, 36.25], [2.81, 1.14, 35.51], [4.82, 0.13, 33.75], [5.83, 2.15, 33.01], [4.31, 1.63, 32.1], [5.33, 3.65, 31.2], [4.32, 1.6, 30.32], [2.77, 1.07, 29.45], [3.92, 2.94, 28.55], [6.84, 9.19, 40.54], [5.83, 7.18, 39.86], [3.31, 9.7, 38.93], [5.33, 8.69, 38.06], [3.31, 9.7, 37.17], [4.82, 0.13, 36.25], [3.82, 8.18, 35.51], [5.83, 7.18, 33.75], [6.84, 9.19, 33.02], [5.33, 8.69, 32.11], [6.34, 0.64, 31.25], [5.32, 8.73, 30.34], [3.81, 8.21, 29.6], [4.84, 0.15, 28.44], [7.84, 6.17, 40.54], [6.84, 4.16, 39.86], [4.32, 6.67, 38.93], [6.34, 5.67, 38.06], [4.32, 6.67, 37.17], [5.83, 7.18, 36.25], [4.83, 5.16, 35.51], [6.84, 4.16, 33.75], [7.84, 6.17, 32.99], [6.33, 5.67, 32.05], [7.33, 7.69, 31.19], [6.32, 5.68, 30.25], [4.83, 5.16, 29.37], [5.71, 7.45, 28.5], [1.8, 4.16, 40.54], [0.8, 2.14, 39.86], [8.35, 4.66, 38.93], [0.29, 3.65, 38.06], [8.35, 4.66, 37.17], [9.86, 5.16, 36.25], [8.85, 3.15, 35.51], [0.8, 2.14, 33.75], [1.81, 4.15, 32.99], [0.3, 3.65, 32.09], [1.3, 5.66, 31.2], [0.31, 3.64, 30.31], [8.89, 3.14, 29.47], [9.86, 5.16, 28.68], [2.81, 1.14, 40.54], [1.8, 9.19, 39.86], [9.35, 1.64, 38.93], [1.3, 0.63, 38.06], [9.35, 1.64, 37.17], [0.8, 2.14, 36.25], [9.86, 0.13, 35.51], [1.8, 9.19, 33.75], [2.81, 1.13, 33.01], [1.3, 0.63, 32.11], [2.32, 2.62, 31.19], [1.3, 0.61, 30.33], [9.86, 0.14, 29.57], [0.75, 2.05, 28.61], [3.82, 8.19, 40.54], [2.81, 6.17, 39.86], [0.29, 8.69, 38.93], [2.31, 7.68, 38.06], [0.29, 8.69, 37.17], [1.8, 9.19, 36.25], [0.8, 7.18, 35.51], [2.81, 6.17, 33.75], [3.82, 8.18, 33.01], [2.3, 7.68, 32.11], [3.3, 9.7, 31.24], [2.3, 7.68, 30.36], [0.78, 7.16, 29.5], [1.79, 9.03, 28.58], [8.85, 3.15, 40.54], [7.84, 1.14, 39.86], [5.33, 3.65, 38.93], [7.34, 2.65, 38.06], [5.33, 3.65, 37.17], [6.84, 4.16, 36.25], [5.83, 2.14, 35.51], [7.85, 1.14, 33.75], [8.86, 3.16, 33.01], [7.35, 2.66, 32.1], [8.35, 4.66, 31.18], [7.35, 2.64, 30.34], [5.84, 2.12, 29.58], [6.87, 4.0, 28.57], [9.86, 0.13, 40.54], [8.85, 8.18, 39.86], [6.33, 0.63, 38.93], [8.35, 9.7, 38.06], [6.33, 0.63, 37.17], [7.85, 1.14, 36.25], [6.84, 9.19, 35.51], [8.85, 8.19, 33.75], [9.86, 0.13, 33.02], [8.35, 9.7, 32.11], [9.36, 1.64, 31.23], [8.34, 9.72, 30.35], [6.84, 9.24, 29.55], [7.8, 1.18, 28.58], [0.8, 7.18, 40.54], [9.86, 5.16, 39.86], [7.34, 7.68, 38.93], [9.36, 6.67, 38.06], [7.34, 7.68, 37.17], [8.85, 8.19, 36.25], [7.85, 6.17, 35.51], [9.86, 5.16, 33.75], [0.79, 7.17, 33.01], [9.35, 6.68, 32.08], [0.29, 8.68, 31.23], [9.34, 6.69, 30.3], [7.83, 6.21, 29.44], [8.91, 8.36, 28.58]], "relaxed_positions_A": [[6.63, 5.03, 7.46], [3.43, 5.04, 7.47], [6.82, 9.82, 7.96], [3.25, 0.26, 7.96], [4.97, 6.69, 7.91], [5.09, 3.38, 7.91], [7.86, 7.98, 8.27], [2.21, 2.1, 8.28], [9.87, 3.73, 8.41], [0.2, 6.36, 8.39], [4.95, 1.27, 8.63], [5.12, 8.81, 8.62], [3.08, 7.05, 9.1], [6.98, 3.03, 9.1], [9.78, 8.18, 9.21], [0.28, 1.9, 9.22], [1.93, 5.15, 8.97], [8.12, 4.93, 8.97], [2.47, 9.9, 9.83], [7.6, 0.17, 9.83], [5.77, 6.12, 9.93], [4.3, 3.95, 9.94], [3.26, 8.15, 10.94], [6.81, 1.93, 10.93], [1.31, 2.55, 10.98], [8.75, 7.52, 10.97], [5.03, 5.04, 10.95], [8.76, 2.58, 11.23], [1.31, 7.5, 11.23], [6.82, 8.32, 11.24], [3.25, 1.75, 11.24], [6.08, 4.23, 11.9], [3.99, 5.86, 11.89], [2.44, 0.16, 12.46], [7.63, 9.91, 12.46], [1.83, 4.89, 12.84], [8.24, 5.18, 12.84], [9.92, 1.76, 12.91], [0.15, 8.31, 12.91], [3.05, 3.05, 13.07], [7.02, 7.02, 13.07], [4.9, 8.73, 13.56], [5.17, 1.34, 13.56], [9.94, 6.38, 13.64], [0.13, 3.69, 13.64], [8.08, 1.99, 14.13], [1.99, 8.08, 14.13], [4.89, 3.28, 14.29], [5.18, 6.79, 14.29], [6.86, 0.15, 14.36], [3.21, 9.92, 14.36], [7.51, 4.9, 14.78], [2.56, 5.17, 14.78], [0.95, 0.95, 15.16], [9.12, 9.12, 15.16], [8.31, 3.21, 15.97], [1.76, 6.86, 15.97], [6.38, 7.59, 15.98], [3.69, 2.48, 15.98], [0.0, 0.0, 16.12], [3.69, 7.59, 16.25], [6.38, 2.48, 16.25], [1.76, 3.21, 16.26], [8.31, 6.86, 16.26], [0.95, 9.12, 17.07], [9.12, 0.95, 17.07], [7.51, 5.17, 17.46], [2.56, 4.9, 17.46], [6.86, 9.92, 17.87], [3.21, 0.15, 17.87], [4.89, 6.79, 17.94], [5.18, 3.28, 17.94], [8.08, 8.08, 18.1], [1.99, 1.99, 18.1], [9.94, 3.69, 18.59], [0.13, 6.38, 18.59], [4.9, 1.34, 18.68], [5.17, 8.73, 18.68], [3.05, 7.02, 19.16], [7.02, 3.05, 19.16], [9.92, 8.31, 19.32], [0.15, 1.76, 19.32], [1.83, 5.18, 19.39], [8.24, 4.89, 19.39], [2.48, 9.94, 19.81], [7.59, 0.13, 19.81], [5.99, 5.99, 20.2], [4.08, 4.08, 20.2], [3.28, 8.24, 21.01], [6.79, 1.83, 21.01], [1.34, 2.56, 21.02], [8.73, 7.51, 21.02], [5.04, 5.04, 21.15], [8.73, 2.56, 21.28], [1.34, 7.51, 21.28], [6.79, 8.24, 21.3], [3.28, 1.83, 21.3], [6.04, 4.1, 22.04], [4.13, 5.98, 22.18], [2.63, 0.11, 22.52], [7.5, 9.91, 22.52], [1.83, 4.72, 22.92], [8.09, 5.15, 22.86], [9.8, 1.7, 22.97], [0.1, 8.31, 22.88], [3.11, 3.0, 23.23], [6.84, 6.93, 23.08], [4.74, 8.52, 23.85], [5.12, 1.17, 24.13], [9.84, 6.4, 23.67], [0.12, 3.62, 23.76], [7.99, 1.94, 24.2], [1.87, 8.15, 24.17], [4.55, 2.92, 25.16], [4.97, 6.47, 24.19], [6.96, 0.05, 24.57], [3.22, 9.82, 24.52], [7.32, 4.66, 24.7], [2.67, 5.56, 24.65], [0.27, 1.41, 26.78], [9.52, 9.8, 24.82], [8.69, 3.4, 25.85], [1.14, 6.84, 25.79], [5.25, 8.83, 27.23], [4.45, 1.78, 27.09], [9.68, 10.06, 26.38], [2.67, 7.59, 27.19], [7.18, 2.59, 27.18], [1.92, 4.04, 26.95], [7.78, 6.3, 26.93], [0.42, 8.84, 27.09], [8.21, 9.92, 27.11], [4.83, 5.16, 40.55], [3.82, 3.14, 39.87], [1.3, 5.66, 38.94], [3.32, 4.65, 38.07], [1.3, 5.66, 37.18], [2.82, 6.17, 36.26], [1.81, 4.15, 35.52], [3.82, 3.14, 33.76], [4.83, 5.16, 32.98], [3.33, 4.65, 32.07], [4.33, 6.67, 31.19], [3.35, 4.63, 30.27], [1.83, 4.12, 29.47], [2.82, 6.29, 28.6], [5.84, 2.14, 40.55], [4.83, 0.12, 39.87], [2.31, 2.64, 38.94], [4.33, 1.63, 38.07], [2.31, 2.64, 37.18], [3.82, 3.14, 36.26], [2.82, 1.13, 35.52], [4.83, 0.12, 33.76], [5.84, 2.14, 33.01], [4.32, 1.63, 32.1], [5.34, 3.65, 31.19], [4.32, 1.58, 30.33], [2.78, 1.07, 29.45], [3.93, 2.94, 28.59], [6.84, 9.19, 40.55], [5.84, 7.17, 39.87], [3.32, 9.69, 38.94], [5.33, 8.68, 38.07], [3.32, 9.69, 37.18], [4.83, 0.12, 36.26], [3.82, 8.18, 35.52], [5.84, 7.17, 33.76], [6.84, 9.19, 33.02], [5.33, 8.69, 32.11], [6.34, 0.63, 31.24], [5.33, 8.73, 30.35], [3.82, 8.22, 29.6], [4.84, 0.13, 28.47], [7.85, 6.16, 40.55], [6.84, 4.15, 39.87], [4.32, 6.67, 38.94], [6.34, 5.66, 38.07], [4.33, 6.67, 37.18], [5.84, 7.17, 36.26], [4.83, 5.16, 35.52], [6.84, 4.15, 33.76], [7.84, 6.17, 32.99], [6.34, 5.67, 32.05], [7.33, 7.69, 31.19], [6.32, 5.69, 30.24], [4.84, 5.15, 29.38], [5.69, 7.49, 28.49], [1.81, 4.15, 40.55], [0.8, 2.14, 39.87], [8.35, 4.65, 38.94], [0.3, 3.65, 38.07], [8.35, 4.65, 37.18], [9.87, 5.16, 36.26], [8.86, 3.14, 35.52], [0.8, 2.14, 33.76], [1.82, 4.15, 33.0], [0.31, 3.65, 32.09], [1.31, 5.66, 31.2], [0.31, 3.63, 30.32], [8.89, 3.14, 29.47], [9.87, 5.16, 28.69], [2.81, 1.13, 40.55], [1.81, 9.19, 39.87], [9.36, 1.63, 38.94], [1.31, 0.63, 38.07], [9.36, 1.63, 37.18], [0.8, 2.14, 36.26], [9.87, 0.12, 35.52], [1.81, 9.19, 33.76], [2.82, 1.12, 33.02], [1.31, 0.62, 32.1], [2.32, 2.62, 31.19], [1.31, 0.6, 30.33], [9.86, 0.14, 29.56], [0.75, 2.02, 28.62], [3.82, 8.18, 40.55], [2.81, 6.16, 39.87], [0.3, 8.68, 38.94], [2.31, 7.68, 38.07], [0.3, 8.68, 37.18], [1.81, 9.19, 36.26], [0.8, 7.17, 35.52], [2.82, 6.17, 33.76], [3.83, 8.18, 33.02], [2.3, 7.67, 32.11], [3.31, 9.69, 31.23], [2.31, 7.67, 30.35], [0.79, 7.15, 29.49], [1.8, 9.02, 28.58], [8.86, 3.14, 40.55], [7.85, 1.13, 39.87], [5.33, 3.65, 38.94], [7.35, 2.64, 38.07], [5.33, 3.65, 37.18], [6.84, 4.15, 36.26], [5.84, 2.14, 35.52], [7.85, 1.13, 33.76], [8.86, 3.15, 33.01], [7.36, 2.65, 32.11], [8.35, 4.66, 31.18], [7.36, 2.63, 30.34], [5.85, 2.09, 29.57], [6.88, 3.99, 28.58], [9.86, 0.12, 40.55], [8.86, 8.18, 39.87], [6.34, 0.63, 38.94], [8.35, 9.69, 38.07], [6.34, 0.63, 37.18], [7.85, 1.13, 36.26], [6.84, 9.19, 35.52], [8.86, 8.18, 33.76], [9.87, 0.12, 33.02], [8.36, 9.69, 32.11], [9.37, 1.63, 31.23], [8.34, 9.72, 30.35], [6.84, 9.23, 29.54], [7.81, 1.17, 28.58], [0.8, 7.17, 40.55], [9.86, 5.16, 39.87], [7.35, 7.67, 38.94], [9.36, 6.67, 38.07], [7.35, 7.68, 37.18], [8.86, 8.18, 36.26], [7.85, 6.16, 35.52], [9.87, 5.16, 33.76], [0.8, 7.17, 33.01], [9.35, 6.67, 32.08], [0.3, 8.68, 31.22], [9.34, 6.7, 30.3], [7.84, 6.2, 29.43], [8.93, 8.39, 28.58]], "largest_force_eV_per_A": 0.058}, "notes_on_the_results": {"warnings": ["The joined cell has rearranged, moving an atom of O in Bi₁₂SiO₂₀ by 2.0 Å, and another search could end elsewhere.", "The crystals have begun to react or mix, and the values include that. These atoms have lost at least half of their shortest bonds to their own crystal, and are bonded to the other: 2 O of Bi₁₂SiO₂₀ (from Bi to Ti) and 2 Bi of Bi₁₂SiO₂₀ (from O to B).", "The comparison with measurements had no search of the whole zone, and took every spin–orbit shift from r²SCAN, so it doesn't test how the edges of Bi₁₂SiO₂₀ are found here."]}, "run_times": ["structure search with the learned potential PET-MAD and D3 (272 atoms): 1,600 s on 16 vCPUs (AMD EPYC).", "r²SCAN+rVV10 potentials and edges of a bulk crystal in our DFT code (33 atoms): 11 s on 16 vCPUs (AMD EPYC).", "HSE06 band edges of a bulk crystal in our DFT code (33 atoms): 18 s on 60 vCPUs (AMD EPYC).", "r²SCAN+rVV10 relaxation of a slab in our DFT code, 4 runs (132 to 272 atoms): 125 to 1,345 s each on 16 vCPUs (AMD EPYC, Intel Xeon).", "r²SCAN+rVV10 single point of a slab in our DFT code, 2 runs (272 atoms): 637 to 989 s each on 60 vCPUs (AMD EPYC, Intel Xeon).", "r²SCAN+rVV10 single point of a slab in our DFT code, 3 runs (132 to 140 atoms): 296 to 495 s each on 16 vCPUs (Intel Xeon).", "r²SCAN+rVV10 relaxation of a slab in our DFT code (140 atoms): 266 s on 16 vCPUs (Intel Xeon).", "HSE06 band edges of Bi₁₂SiO₂₀, at listed points and over the zone, in our DFT code (33 atoms): 38 s on 16 vCPUs (AMD EPYC).", "HSE06 band edges of Bi₁₂SiO₂₀ over the zone, without and with spin–orbit coupling, each started from r²SCAN, in our DFT code (33 atoms): 369 s on 16 vCPUs (Intel Xeon)."]}